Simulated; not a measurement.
{"formula": "Y2GeRuO8", "space_group": "C2", "property": "surface energy and band edges", "of": {"face": "(0 0 1)", "terminations": ["half a plane of O, with O at 1.15 Å and YGe at 1.52 Å beneath it as cut", "O, with half a plane of O at 1.31 Å and YRu at 1.65 Å beneath it as cut"]}, "method": {"name": "r²SCAN on a slab, with HSE06 for the band edges that are marked so", "program": "dft"}, "notes": ["The cut isn't flat, but goes round some atoms.", "The cut breaks 20.9 Y–O (2.31 to 2.51 Å) and 2.6 Ru–O (2.30 Å) bonds per nm², for the two new faces together.", "The slab's two sides differ, so its energy and stress are their means, and any pair of numbers is in the order of the terminations.", "The slab is bare and stoichiometric. A learned potential (PET-OMat) chose its cut and starting positions, from which r²SCAN relaxed it, with its middle held.", "The remaining notes are on the crystal's structure and ground state.", "r²SCAN can choose the wrong magnetic order, or give one to a crystal that really has none."], "caution": "Some of these results are doubtful; see the notes after them.", "structure": {"cell": {"a": 6.92, "b": 11.075, "c": 4.92, "beta": 131.24}, "sites": [["Y", "2a", 0, 0, 0], ["Y", "2b", 0, 0.2653, 0.5], ["Ge", "2a", 0, 0.5118, 0], ["Ru", "2b", 0, 0.724, 0.5], ["O", "4c", 0.1434, 0.8337, 0.4064], ["O", "4c", 0.1571, 0.4247, 0.9], ["O", "4c", 0.2183, 0.5976, 0.4112], ["O", "4c", 0.2259, 0.1712, 0.0533]], "relaxed_in": "r²SCAN", "starting_structure": "a guess, made by putting other elements into another crystal's structure, and relaxing or resizing it with learned potentials", "slab": {"atoms": 72, "thickness_A": 22.2, "surface_cell": {"a": 6.53, "b": 6.53, "gamma": 64.0}}}, "values": {"mean_surface_energy_J_per_m2": null, "ionisation_energy_eV": null, "electron_affinity_eV": null}, "ground_state": {"method": "r²SCAN", "program": "dft", "energy_above_hull_meV_per_atom": 18, "magnetic_order": "antiferromagnetic"}, "notes_on_the_results": {"notes": ["The slab, or the cell that it's set against, may not have kept the crystal's state of spins and orbitals, since the slab has under a quarter of that cell's gap. So its figures are unreliable, and none is given as a value.", "The remaining notes are on the crystal's structure and ground state.", "Without a U, the gap in r²SCAN of a compound with moments on an open d shell can be several times too narrow.", "The ground state leaves out spin–orbit coupling, which is strong on Ru, and can change or remove the moments, and with them the order and any gap."], "on_the_method": {"known_error": "None applies, since it gives no value."}}, "run_times": {"this_property": ["The learned potential PET-OMat, first guess at the structure, which DFT may not use (24 atoms): 9 s on 4 vCPUs (AMD EPYC).", "The learned potential PET-OMat, screening and relaxations of candidate slabs, 7 runs: from 80 s (at most 96 atoms, 1 face) to 9.1 min (at most 96 atoms, 10 faces) on 16 vCPUs, summing to 23 min.", "r²SCAN single point, 23 runs (spin-polarised): from 37 s (24 atoms, 5×5×5 k-mesh) to 20 min (72 atoms, 81 k-points, cell with vacuum) on 16 vCPUs (Intel Xeon), summing to 2.6 h.", "r²SCAN single point, 4 runs (spin-polarised, cell with vacuum): from 9.7 min (120 atoms, 54 k-points) to 28 min (144 atoms, 40 k-points) on 32 vCPUs (Intel Xeon), summing to 79 min.", "r²SCAN relaxation in a fixed cell, 5 runs (spin-polarised, cell with vacuum): from 2.8 min (72 atoms, 20 k-points, 2 steps) to 17 min (72 atoms, 36 k-points, 10 steps) on 16 vCPUs (Intel Xeon), summing to 32 min.", "HSE06 single point with band energies (24 atoms, 24 k-points, bands at 1 k-point, spin-polarised): 77 s on 16 vCPUs (Intel Xeon).", "r²SCAN single point with band energies (24 atoms, 24 k-points, bands at 1 k-point, spin-polarised): 49 s on 4 vCPUs (Intel Xeon).", "r²SCAN single point with band energies (24 atoms, 63 k-points, bands at 1 k-point, spin-polarised): 25 s on 16 vCPUs (Intel Xeon).", "HSE06 single point (48 atoms, 16 k-points, spin-polarised, cell with vacuum): 14 min on 16 vCPUs (Intel Xeon).", "Together these used 102 vCPU-hours.", "These runs were for 7 cuts of its faces together."]}}